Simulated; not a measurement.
{"formula": "SrNiRhGe2", "space_group": "P4/nmm", "property": "orbital make-up of the electronic states", "method": {"name": "r²SCAN, with Löwdin's projections of the states", "program": "our DFT code", "known_error": "In our tests on 61 crystals, our DFT code and VASP agreed within 0.05 eV on a centre and 1 point on a share nine times in ten, but another choice of orbitals often changes a share by 10 to 60% of itself, and typically moves a centre by 0.1 eV, or by 0.3 for an early metal's d and 0.7 for a metal's p."}, "notes": ["Our DFT code projects the states on free atoms' orbitals, made orthogonal by Löwdin's method, and our own script averages over energy, so counts and shares are approximate.", "A shell's centre is the mean energy of the middle 80% of its filled states, over all its element's atoms, and its marks are the means around their 10% and 90% points. Its count includes its share of the bonds, so a formally empty shell has one too.", "Energies are from the Fermi level, and states are counted down to −12 eV, or −17 for Ge 4s and Ge 4p. A shell may have gaps between its marks, so its centre is a mean and needn't be a level. Weight in a distant band can pull a mark far out, and the centre too.", "Densities of states are of both spins, and are converged to about 5%, except beside narrow peaks and in dips. Those at the Fermi level are averaged over about 0.1 eV, so beside a steep edge they take in its tail.", "The rest of the states lies in shells that aren't named, such as most elements' outer s, or in no orbital, as between the atoms. Most metals' empty p shells aren't projected on, so their neighbours' counts and shares take in part of that weight.", "The empty d shell of Sr is projected on for the shares, and not for the counts.", "The d shell of Sr is wide enough to take in part of the neighbours' states, so its weight at the Fermi level can be too high."], "values": {"filled_shells": {"Rh 4d": {"electrons_per_atom": 8.4, "centre_eV": -2.76, "lower_mark_eV": -4.6, "upper_mark_eV": -1.3}, "Ni 3d": {"electrons_per_atom": 8.9, "centre_eV": -1.86, "lower_mark_eV": -3.2, "upper_mark_eV": -0.8}, "Ge 4s": {"electrons_per_atom": 1.5, "centre_eV": -8.81, "lower_mark_eV": -10.4, "upper_mark_eV": -3.8}, "Ge 4p": {"electrons_per_atom": 3.1, "centre_eV": -3.16, "lower_mark_eV": -5.7, "upper_mark_eV": -0.6}}, "states_at_the_fermi_level_per_eV_per_atom": 0.41, "mean_states_per_eV_per_atom_in_ranges_from_the_fermi_level": {"−1.5 to 0 eV": 0.67, "−0.3 to 0 eV": 0.52, "0 to 0.3 eV": 0.37, "0 to 1.5 eV": 0.44}, "shares_at_the_fermi_level_percent": {"Ge 4p": 34, "Ni 3d": 26, "Sr 4d": 17, "Rh 4d": 13, "Ge 4s": 4, "the rest": 6}, "states_at_the_fermi_level_per_eV_per_atom_of_its_element": {"Sr 4d": 0.35, "Rh 4d": 0.26, "Ni 3d": 0.54, "Ge 4s": 0.038, "Ge 4p": 0.35}}, "structure": {"origin_choice": 2, "cell": {"a": 4.206, "c": 10.087}, "sites": [["Sr", "2c", 0.25, 0.25, 0.2565], ["Rh", "2a", 0.75, 0.25, 0], ["Ni", "2c", 0.25, 0.25, 0.6197], ["Ge", "2b", 0.75, 0.25, 0.5], ["Ge", "2c", 0.25, 0.25, 0.8703]], "relaxed_in": "r²SCAN", "starting_structure": "a guess, made by putting other elements into a known structure and scaling its cell"}, "ground_state": {"method": "r²SCAN", "program": "our DFT code", "energy_above_hull_meV_per_atom": 27, "magnetic_order": "none"}, "notes_on_the_results": {"notes": ["Within 1.5 eV of the Fermi level the density of states, per eV and atom and averaged over about 0.1 eV, is highest (1.53) at the lower end of that range. Within 1.5 eV of the Fermi level it is lowest (0.32) at the upper end of that range."]}, "run_times": {"this_property": ["Our DFT code, r²SCAN single point with density of states, 2 runs (10 atoms, 324 k-points, 1,792-point k-mesh for the density of states): 32 to 34 s each on 16 vCPUs (Intel Xeon).", "Of these, the runs added for the analysis of the shells (methods run: r²SCAN) used 9.1 vCPU-minutes.", "Of these, the runs added for the analysis of the Fermi level (methods run: r²SCAN) used 8.5 vCPU-minutes.", "A calculation may also rest on runs that weren't added for it."]}}